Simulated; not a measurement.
{"property": "nucleation of a metal on a surface: a small cluster, flat against heaped", "metal": "Zn", "atoms": 6, "substrate": "bare TiN(111), ending in Ti", "series": ["Zn clusters on bare TiN(111), ending in Ti, by the number of atoms", "Clusters of 6 atoms on bare TiN(111), ending in Ti, by the metal", "Clusters of 6 Zn atoms, by the substrate"], "slab": "The slab was cut from the bulk crystal, with 7 atomic layers, of which 4 are Ti. The lowest 3 are held at the bulk's places. A held layer of O covers its back. Its cell has 96 atoms. This slab's lowest state is magnetic in r²SCAN+rVV10, and more weakly so in RPBE, which wasn't checked against a measurement.", "method": "Plane-wave PAW DFT, with a dipole correction, a 3×3 k-mesh and 0.15 eV of Gaussian smearing, from which the energies are extrapolated to none. PBEsol (cutoff 510 eV) chose the structures. r²SCAN+rVV10 (570 eV) and RPBE (510 eV) relaxed those again wherever they give a value, with no wider search. All are on r²SCAN+rVV10's lattice. In the DFT code each final energy had a search for lower electronic states with collinear spins, which doesn't try every magnetic order. There is no spin–orbit, zero-point or thermal term, and no vibrations were calculated. The free atom is in each method's lowest state, which needn't be the real atom's.", "search": "The learned potentials PET-MAD-S v1.6.0 and PET-OMat-S v1.0.0 (with D3) and a third one relaxed 490 random, grown and altered starts, and any that split or came within 4.3 Å of its periodic image was dropped. PBEsol at 450 eV on a 2×2 k-mesh shifted off Γ began to relax 22 of their low structures, and went on with 8, of which 3 had the full settings. A potential also chose some of the relaxations' steps, but every structure here ends on DFT's own forces (at most 0.06 eV/Å, or 0.08 in the other relaxed methods).", "definitions": "A cluster is heaped if an atom sits on top of others, or stands over 1.2 Å above one and clearly further from the slab, so an upright one counts. Any other is called flat, and can be tilted, puckered or even three-dimensional. Either may be a saddle. One under which a bond of the slab has parted counts apart, as reacted. Reactions, alloying and defects weren't searched for. But for their difference, the energies are of the lower of flat and heaped, and a positive binding is a gain.", "known_errors": "This method missed our own marks against measurements. In r²SCAN+rVV10, dimers' binding on metals had a median error of 47% (0.09 eV; always guessing the measured median gives 34%), too strong in 6 of 14, with the right sign in 10 of 11 changes over 0.1 eV. Lone atoms' binding, nearly all on metals, had a median error of 26% (0.53 eV; always guessing the measured median gives 15%), too strong in 21 of 26, with the right sign in 48 of 62 changes over 0.1 eV. Whether the flat cluster of six is the lower gave the observed wetting in 50 of 59 pairs, and wrongly said 'wets' in 9 and 'does not wet' in 0, while guessing that metals alone are wetted gets 50. No nitride, silica or passivated face was among these. A search of twice the effort from another seed, on 25 random pairs of this sort, ended over 0.1 eV lower for 8 of 129 structures and as much higher for 1 (by at most 1.2 eV, or 11% of that one's binding against free atoms). It found 6 forms that the first hadn't, and missed 3. With a denser mesh (and a metal one layer thicker) or a wider sheet, the binding per atom of 12 clusters of four against free atoms moved by at most 0.09 eV (2%). Heaped less flat moved by at most 0.11 eV (10% of its mean size), but for one case whose new search missed the lowest heap, by 2.0 eV.", "doubts": ["Some of these results are doubtful; see the notes after them."], "energies_eV": {"heaped less flat, for the whole cluster (positive if flat is lower)": {"PBEsol": 0.86, "r²SCAN+rVV10": 0.91, "RPBE": 0.71}, "binding per atom, against lone adatoms": {"PBEsol": 0.25, "r²SCAN+rVV10": 0.27, "RPBE": 0.14}, "binding of the last atom, against a lone adatom": {"PBEsol": 0.42, "r²SCAN+rVV10": 0.47, "RPBE": 0.29}, "energy per atom over the bulk metal": {"PBEsol": -0.54, "r²SCAN+rVV10": -0.49, "RPBE": -0.61}, "binding per atom, against free atoms": {"PBEsol": 2.12, "r²SCAN+rVV10": 2.18, "RPBE": 1.35}, "binding against two clusters, of 4 and 2 atoms": {"PBEsol": 0.66, "r²SCAN+rVV10": 0.7, "RPBE": 0.44}, "binding against two clusters, of 3 and 3 atoms": {"PBEsol": 0.76, "r²SCAN+rVV10": 0.84, "RPBE": 0.39}}, "agreement_on_the_sign": {"heaped less flat, for the whole cluster (positive if flat is lower)": "all 3 methods agree", "binding per atom, against lone adatoms": "all 3 methods agree"}, "structures_in_PBEsol": {"surface_cell_ang": [[10.35, 0.0], [-5.17, 8.96]], "flat": {"shape": "planar", "raised_atoms": 0, "distances_between_neighbours_ang": [2.63, 2.64, 2.64, 2.77, 2.77, 2.77, 2.77, 2.77, 2.77], "each_atom's_nearest_in_the_slab_ang": ["Ti 2.67, Ti 2.67, Ti 2.85", "Ti 2.67, Ti 2.67, Ti 2.85", "Ti 2.52, Ti 2.76, Ti 2.76", "Ti 2.67, Ti 2.67, Ti 2.85", "Ti 2.52, Ti 2.76, Ti 2.76", "Ti 2.52, Ti 2.76, Ti 2.76"], "heights_over_the_clean_slab's_highest_atom_but_H_ang": [2.13, 2.13, 2.04, 2.13, 2.04, 2.04], "largest_move_of_a_slab_atom_but_H_ang": 0.05, "bader_charge_e": -2.66, "atoms'_Hirshfeld_moments_muB": [0.0, 0.0, 0.0, 0.0, 0.0, 0.0], "moment_of_the_cell_muB": 0.0, "work_function_eV": 4.07, "binding_within_the_cluster_lifted_off_and_frozen_eV": 1.69, "binding_of_that_frozen_cluster_to_the_slab_eV": 11.04, "distance_to_its_periodic_image_ang": 5.6, "atoms_from_its_middle_ang": ["Zn 0.76 1.32 0.04", "Zn 0.76 -1.32 0.04", "Zn 3.19 0.00 -0.04", "Zn -1.52 0.00 0.04", "Zn -1.60 -2.77 -0.04", "Zn -1.60 2.76 -0.04"], "nearest_slab_atoms_ang": ["Ti 1.71 0.00 -2.08", "Ti -0.85 1.48 -2.08", "Ti -0.85 -1.48 -2.08", "Ti -3.44 2.97 -2.08", "Ti 4.30 -1.49 -2.08", "Ti -0.85 -4.47 -2.08", "Ti -3.44 -2.97 -2.08", "Ti 4.30 1.49 -2.08", "Ti -0.85 4.47 -2.08", "Ti -3.44 0.00 -2.06", "Ti 1.72 -2.98 -2.06", "Ti 1.72 2.98 -2.07"]}, "heaped": {"shape": "three-dimensional", "raised_atoms": 1, "distances_between_neighbours_ang": [2.47, 2.47, 2.47, 2.47, 2.79, 2.8, 2.81, 2.81, 3.33, 3.34], "each_atom's_nearest_in_the_slab_ang": ["Ti 2.66, Ti 2.68, Ti 2.78", "Ti 2.66, Ti 2.67, Ti 2.79", "Ti 3.60", "Ti 2.67, Ti 2.68, Ti 2.77", "Ti 2.67, Ti 2.68, Ti 2.76", "Ti 2.54, Ti 2.74, Ti 2.74"], "heights_over_the_clean_slab's_highest_atom_but_H_ang": [2.09, 2.09, 3.26, 2.08, 2.08, 2.05], "largest_move_of_a_slab_atom_but_H_ang": 0.04, "bader_charge_e": -2.26, "atoms'_Hirshfeld_moments_muB": [0.0, 0.0, 0.0, 0.0, 0.0, 0.0], "moment_of_the_cell_muB": 0.0, "work_function_eV": 4.22, "binding_within_the_cluster_lifted_off_and_frozen_eV": 1.75, "binding_of_that_frozen_cluster_to_the_slab_eV": 10.13, "distance_to_its_periodic_image_ang": 4.8, "atoms_from_its_middle_ang": ["Zn 0.72 1.55 -0.18", "Zn -1.70 0.15 -0.18", "Zn 0.35 -0.60 0.98", "Zn -0.04 -2.73 -0.20", "Zn 2.39 -1.34 -0.20", "Zn -1.71 2.96 -0.22"], "nearest_slab_atoms_ang": ["Ti -0.95 1.65 -2.25", "Ti 1.64 -2.84 -2.27", "Ti -0.97 -1.33 -2.28", "Ti 1.64 0.17 -2.28", "Ti -3.54 3.15 -2.26", "Ti -0.95 4.64 -2.26", "Ti 4.19 -1.33 -2.29", "Ti -0.95 -4.29 -2.29", "Ti 1.61 3.16 -2.27", "Ti -3.54 0.18 -2.27", "N -0.09 -2.83 -3.40", "N 2.49 -1.33 -3.40"]}}, "lone_adatom": {"binding_against_the_free_atom_eV": {"PBEsol": 1.88, "r²SCAN+rVV10": 1.91, "RPBE": 1.21}, "in_PBEsol": {"each_atom's_nearest_in_the_slab_ang": ["Ti 2.63, Ti 2.63, Ti 2.64"], "heights_over_the_clean_slab's_highest_atom_but_H_ang": [1.96], "largest_move_of_a_slab_atom_but_H_ang": 0.03, "bader_charge_e": -0.48, "atoms'_Hirshfeld_moments_muB": [0.0], "moment_of_the_cell_muB": 5.4, "work_function_eV": 4.35}}, "free_atom's_unpaired_electrons": {"PBEsol": 0.0, "r²SCAN+rVV10": 0.0, "RPBE": 0.0}, "bulk_metal_cohesive_energy_eV": {"PBEsol": 1.58, "r²SCAN+rVV10": 1.69, "RPBE": 0.74}, "clean_slab_in_PBEsol": {"work_function_eV": 4.6}, "other_runs": "Those of the lone adatom, the clean slab and the other references are in this pair's record of two atoms, and each smaller cluster's in its own.", "notes_on_the_results": {"doubts": ["Under the flat cluster of 5, the slab's own moment changed by -7 μB in PBEsol.", "With 4, 5 and 6 Zn a learned potential gave a lower structure that came too near its periodic image, such as an endless chain, so a larger cell may hold a lower and longer shape.", "The clean slab is magnetic in PBEsol, r²SCAN+rVV10 and RPBE, which may be an artefact, and the energies there include whatever of that magnetism the metal quenches."]}, "run_times": ["relaxations with a learned potential, and not DFT, 5 runs (102 atoms): 2 to 22 s each on one shared H100.", "search for a cluster's structures on the learned potential PET-MAD-S v1.6.0 (102 atoms): 423 s on 8 vCPUs (Intel Xeon).", "search for a cluster's structures on the learned potential PET-OMat-S v1.0.0 (102 atoms): 658 s on 8 vCPUs (AMD EPYC).", "PBEsol points of a first look at a cluster, in the DFT code, 8 runs (102 atoms): 91 to 471 s each on 16 vCPUs (AMD EPYC, AMD EPYC 9755, Intel Xeon).", "PBEsol points of a first look at a cluster (first steps chosen on PET-OMat-S v1.0.0, corrected to them), in the DFT code, 7 runs (102 atoms): 124 to 203 s each on 16 vCPUs (AMD EPYC, Intel Xeon, Intel Xeon 6975P-C).", "PBEsol points of a first look at a cluster (first steps chosen on PET-MAD-S v1.6.0, corrected to them), in the DFT code, 7 runs (102 atoms): 127 to 374 s each on 16 vCPUs (AMD EPYC 9755, Intel Xeon, Intel Xeon 6975P-C).", "PBEsol points that relax a cluster, in the DFT code, 4 runs (102 atoms): 44 to 157 s each on 16 vCPUs (AMD EPYC, Intel Xeon).", "PBEsol points that relax a cluster (first steps chosen on PET-OMat-S v1.0.0, corrected to them), in the DFT code, 2 runs (102 atoms): 320 to 1,487 s each on 16 vCPUs (AMD EPYC, Intel Xeon).", "PBEsol points that relax a cluster, with the search for lower states, in the DFT code, 2 runs (102 atoms): 362 to 386 s each on 32 vCPUs (AMD EPYC).", "PBEsol points that relax a cluster, with the search for lower states (first steps chosen on PET-MAD-S v1.6.0, corrected to them), in the DFT code (102 atoms): 413 s on 32 vCPUs (Intel Xeon).", "r²SCAN+rVV10 points that relax a cluster, with the search for lower states, in the DFT code, 2 runs (102 atoms): 1,289 to 1,413 s each on 32 vCPUs (AMD EPYC).", "RPBE points that relax a cluster, with the search for lower states, in the DFT code, 2 runs (102 atoms): 778 to 1,646 s each on 32 vCPUs (AMD EPYC, Intel Xeon).", "PBEsol single points of a cluster lifted off its slab, with the search for lower states, in the DFT code, 2 runs (6 atoms): 26 to 30 s each on 8 vCPUs (AMD EPYC, Intel Xeon)."]}